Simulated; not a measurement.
{"formula": "CaYAg10", "space_group": "Pmmm", "property": "orbital make-up of the electronic states", "method": {"name": "r²SCAN, with Löwdin's projections of the states", "program": "our DFT code", "known_error": "In our tests on 61 crystals, our DFT code and VASP agreed within 0.05 eV on a centre and 1 point on a share nine times in ten, but another choice of orbitals often changes a share by 10 to 60% of itself, and typically moves a centre by 0.1 eV, or by 0.3 for an early metal's d and 0.7 for a metal's p."}, "notes": ["Our DFT code projects the states on free atoms' orbitals, made orthogonal by Löwdin's method, and our own script averages over energy, so counts and shares are approximate.", "A shell's centre is the mean energy of the middle 80% of its filled states, over all its element's atoms, and its marks are the means around their 10% and 90% points. Its count includes its share of the bonds, so a formally empty shell has one too.", "Energies are from the Fermi level, and states are counted down to −12 eV, or −17 for Y 4d. A shell may have gaps between its marks, so its centre is a mean and needn't be a level. Weight in a distant band can pull a mark far out, and the centre too.", "Densities of states are of both spins, and are converged to about 5%, except beside narrow peaks and in dips. Those at the Fermi level are averaged over about 0.1 eV, so beside a steep edge they take in its tail.", "The empty d shell of Ca is projected on for the shares, and not for the counts.", "The d shells of Ca and Y are wide enough to take in part of the neighbours' states, so their weight in the filled states and at the Fermi level can be too high."], "caution": "Some of these results are doubtful; see the notes after them.", "values": {"filled_shells": {"Y 4d": {"electrons_per_atom": 2.0, "centre_eV": -2.22, "lower_mark_eV": -5.7, "upper_mark_eV": -0.1}, "Ag 4d": {"electrons_per_atom": 9.9, "centre_eV": -4.94, "lower_mark_eV": -6.2, "upper_mark_eV": -3.7}}, "states_at_the_fermi_level_per_eV_per_atom": 0.49, "mean_states_per_eV_per_atom_in_ranges_from_the_fermi_level": {"−1.5 to 0 eV": 0.31, "−0.3 to 0 eV": 0.41, "0 to 0.3 eV": 0.47, "0 to 1.5 eV": 0.49}, "shares_at_the_fermi_level_percent": {"Y 4d": 26, "Ag 4d": 10, "Ca 3d": 9, "the rest": 54}, "states_at_the_fermi_level_per_eV_per_atom_of_its_element": {"Ca 3d": 0.54, "Y 4d": 1.52, "Ag 4d": 0.061}}, "structure": {"cell": {"a": 4.64, "b": 5.543, "c": 9.571}, "sites": [["Ca", "1a", 0, 0, 0], ["Y", "1g", 0, 0.5, 0.5], ["Ag", "1d", 0.5, 0, 0.5], ["Ag", "1f", 0.5, 0.5, 0], ["Ag", "2q", 0, 0, 0.335], ["Ag", "2r", 0, 0.5, 0.1696], ["Ag", "4v", 0.5, 0.2526, 0.2535]], "relaxed_in": "r²SCAN", "starting_structure": "a guess, made by putting other elements into a known structure and scaling its cell"}, "ground_state": {"method": "r²SCAN", "program": "our DFT code", "energy_above_hull_meV_per_atom": 51, "magnetic_order": "none"}, "notes_on_the_results": {"notes": ["Within 1.5 eV of the Fermi level the density of states, per eV and atom and averaged over about 0.1 eV, is highest (0.60) at +0.75 eV. Within 1.5 eV of the Fermi level it is lowest (0.25) at −0.95 eV.", "The rest of the states lies in shells that aren't named, such as most elements' outer s, or in no orbital, as between the atoms. At the Fermi level it is so large that the named shells are a poor description. Most metals' empty p shells aren't projected on, so their neighbours' counts and shares take in part of that weight."]}, "run_times": {"this_property": ["Our DFT code, r²SCAN single point with density of states, 2 runs (12 atoms, 224 k-points, 1,176-point k-mesh for the density of states): 62 to 73 s each on 16 vCPUs (Intel Xeon).", "Of these, the runs added for the analysis of the shells (methods run: r²SCAN) used 19 vCPU-minutes.", "Of these, the runs added for the analysis of the Fermi level (methods run: r²SCAN) used 17 vCPU-minutes.", "A calculation may also rest on runs that weren't added for it."]}}